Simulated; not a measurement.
{"solid": "Pd", "about": "An element, for the thermochemistry of conductors' atomic layer deposition. It was relaxed from a database's structure, with no shaking. No other forms were searched, so this needn't be the lowest or the usual one.", "method": "Plane-wave PAW DFT, with no Hubbard U or spin–orbit coupling. rev-vdW-DF2 made the structures, and the other functionals are single points on those. Each energy had a search for lower electronic states, and is extrapolated to no smearing. optB88-vdW is close kin to rev-vdW-DF2, so their agreement shows little, and RPBE has no dispersion, which leaves layered and molecular crystals strained or unbound. Every functional's thermal terms come from rev-vdW-DF2's harmonic phonons (by phonopy), at a fixed volume, with no electronic, magnetic or configurational entropy. Melting, sublimation and other changes of phase are ignored.", "in_rev-vdW-DF2": {"space_group": "Fm-3m (225)", "volume_in_Å³_an_atom": 15.01, "shortest_distances_in_Å": {"Pd–Pd": 2.769}, "structure": {"cell": {"a_Å": 2.769, "b_Å": 2.769, "c_Å": 2.769, "alpha": 60.0, "beta": 60.0, "gamma": 60.0}, "fractional_positions": "Pd 0.0000 0.0000 0.0000"}, "phonons": {"atoms_in_the_supercell": 64, "highest_in_cm⁻¹_with_no_LO–TO_splitting": 222, "zero_point_energy_in_eV_an_atom": 0.027, "entropy_at_298_K_in_J/K_a_mole_of_formula_units": 36.2}}, "moments_in_μB": {"rev-vdW-DF2": {"largest_on_an_atom": 0.23, "net_a_formula_unit": 0.23}, "r²SCAN+rVV10": {"largest_on_an_atom": 0.44, "net_a_formula_unit": 0.44}, "optB88-vdW": {"largest_on_an_atom": 0.22, "net_a_formula_unit": 0.22}, "RPBE": {"largest_on_an_atom": 0.33, "net_a_formula_unit": 0.33}}, "relaxed_in_each_other_functional": {"r²SCAN+rVV10": {"volume_changes_by_percent": -1.6}, "optB88-vdW": {"volume_changes_by_percent": 2.1}, "RPBE": {"volume_changes_by_percent": 5.2}}, "doubts": ["Only collinear magnetic orders that fit this cell were searched.", "Some of these results are doubtful; see the notes after them."], "notes_on_the_results": {"doubts": ["All four functionals make solid Pd a weak ferromagnet, which the real metal isn't."]}, "run_times": ["rev-vdW-DF2 relaxation of a crystal (1 atoms): 19 s on 16 vCPUs (Intel Xeon).", "rev-vdW-DF2 single point, with a search for lower electronic states (1 atoms): 19 s on 16 vCPUs (Intel Xeon).", "r²SCAN+rVV10 single point, with a search for lower electronic states (1 atoms): 7 s on 16 vCPUs (AMD EPYC).", "optB88-vdW single point, with a search for lower electronic states (1 atoms): 24 s on 16 vCPUs (Intel Xeon).", "RPBE single point, with a search for lower electronic states (1 atoms): 11 s on 16 vCPUs (Intel Xeon).", "a run of the DFT code that needed more memory: 803 s on 16 vCPUs (Intel Xeon).", "rev-vdW-DF2 forces for phonopy's finite displacements, in the DFT code (64 atoms): 200 s on 32 vCPUs (AMD EPYC).", "r²SCAN+rVV10 relaxation of a crystal (1 atoms): 4 s on 16 vCPUs (AMD EPYC).", "optB88-vdW relaxation of a crystal (1 atoms): 5 s on 16 vCPUs (AMD EPYC).", "RPBE relaxation of a crystal (1 atoms): 5 s on 16 vCPUs (AMD EPYC)."]}